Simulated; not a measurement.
{"material": "amorphous Si₁₄Ga₆Te₈₀", "family": "chalcogenide glasses", "design": {"Ge": 0, "As": 0, "Sb": 0, "Si": 14, "Ga": 6, "chalcogens": {"Te": 100}}, "nominal_atomic_percent": {"Si": 14, "Ga": 6, "Te": 80.0}, "method": "One small cell of this glass, which a learned potential quenched from the melt. r²SCAN-D3 in the DFT code relaxed the atoms without spin, in a cell whose volume the potential had set, and HSE06 was run on the result. A gap lies between a cell's highest filled and lowest empty levels at Γ. The gap without tail states leaves about four orbitals per hundred atoms out of each band. The formation energy is from the elements' crystals, with no correction. The quench is many orders of magnitude faster than any real melt's, and the glass has no hydrogen or pores, so a deposited film may be denser or lighter. This composition may crystallise or unmix when it is really melted. In tests r²SCAN-D3 lowered the potential's resting cells by 20 to 75 meV/atom, so the potential's structures are approximate.", "check_against_measurements": "None of these values has been checked against measurements.", "atoms_in_the_cell": {"Ga": 6, "Si": 11, "Te": 64}, "shows_crystalline_order": false, "formation_energy_ev_per_atom": -0.009, "r2scan_gap_ev": 0.62, "r2scan_gap_without_tail_states_ev": 1.087, "hse06_gap_ev": 0.96, "hse06_gap_without_tail_states_ev": 1.457, "relaxation": {"converged": true, "steps": 32, "energy_change_ev": -3.33, "largest_force_left_ev_per_angstrom": 0.053}, "structure_from_the_learned_potential": {"cubic_cell_side_angstrom": 14.292, "positions_angstrom": {"Ga": [[12.544, 0.106, 10.708], [9.276, 4.077, 4.51], [6.643, 9.538, 8.656], [13.266, 9.186, 0.4], [12.443, 1.906, 3.381], [13.989, 13.422, 6.06]], "Si": [[3.182, 4.194, 6.512], [13.597, 2.425, 13.72], [3.549, 7.895, 8.078], [4.518, 7.214, 10.124], [6.304, 2.379, 5.708], [4.318, 12.221, 1.686], [10.568, 3.256, 13.019], [2.92, 1.071, 6.645], [12.382, 12.471, 2.639], [9.896, 9.841, 1.666], [3.92, 5.816, 13.483]], "Te": [[10.679, 0.046, 2.732], [2.39, 5.347, 2.467], [4.969, 0.217, 5.468], [8.015, 12.198, 5.998], [5.342, 11.321, 10.099], [10.226, 7.438, 12.12], [5.314, 0.191, 13.319], [12.951, 11.88, 0.216], [11.705, 7.607, 5.44], [9.644, 4.028, 7.111], [5.175, 7.95, 13.843], [11.149, 7.736, 1.077], [12.584, 4.723, 13.33], [12.897, 6.136, 9.265], [5.325, 4.697, 5.3], [4.912, 4.095, 0.706], [12.574, 11.461, 7.1], [12.665, 5.244, 6.653], [4.379, 0.45, 1.628], [9.964, 11.432, 13.942], [1.722, 2.668, 5.068], [7.549, 2.337, 7.903], [1.52, 6.089, 14.208], [7.82, 2.075, 3.745], [3.81, 8.785, 3.181], [7.466, 9.502, 2.293], [1.768, 13.43, 7.671], [0.864, 9.13, 2.319], [3.572, 2.677, 8.478], [14.087, 8.434, 12.335], [3.136, 13.042, 12.397], [3.674, 9.002, 11.741], [8.489, 9.568, 12.311], [8.991, 10.518, 7.943], [6.506, 11.531, 0.588], [6.997, 7.259, 9.929], [9.263, 3.563, 10.937], [1.917, 6.323, 6.962], [6.425, 13.836, 9.403], [2.327, 11.491, 0.298], [9.007, 3.772, 0.625], [8.551, 13.793, 11.164], [13.79, 2.232, 9.847], [11.478, 4.299, 3.138], [7.031, 3.673, 12.957], [14.276, 12.405, 10.94], [5.323, 8.738, 6.538], [0.208, 9.503, 6.706], [10.541, 7.554, 9.311], [2.016, 9.792, 8.831], [12.596, 10.245, 10.825], [1.167, 2.145, 12.028], [3.811, 5.014, 11.074], [10.187, 14.0, 5.944], [8.078, 6.295, 3.654], [0.23, 2.013, 1.725], [12.78, 1.489, 6.045], [11.178, 10.548, 3.757], [4.065, 11.373, 4.037], [0.383, 12.826, 3.617], [8.928, 7.706, 5.857], [0.147, 6.747, 3.547], [10.494, 13.831, 9.17], [11.58, 0.851, 13.216]]}}, "structure_relaxed_by_dft": {"cubic_cell_side_angstrom": 14.292, "positions_angstrom": {"Ga": [[12.601, 0.435, 10.648], [9.42, 3.948, 4.636], [6.374, 9.917, 8.18], [13.031, 9.276, 0.626], [12.609, 1.839, 3.332], [0.012, 13.166, 6.013]], "Si": [[3.129, 3.995, 6.729], [13.508, 2.588, 13.712], [3.442, 7.775, 8.343], [4.71, 7.316, 10.292], [6.273, 2.469, 5.678], [4.581, 12.112, 1.652], [10.361, 3.612, 12.927], [2.996, 0.823, 6.73], [12.402, 12.441, 2.845], [9.865, 9.865, 2.029], [3.897, 5.478, 13.54]], "Te": [[10.69, 0.005, 3.148], [2.269, 5.269, 2.547], [5.071, 0.232, 5.447], [7.464, 11.797, 4.728], [5.383, 11.598, 9.877], [10.622, 8.181, 11.998], [6.213, 13.943, 13.535], [12.443, 11.912, 0.366], [11.505, 7.625, 5.797], [9.749, 3.845, 7.216], [5.44, 7.401, 14.009], [10.905, 7.766, 1.168], [12.492, 4.907, 13.389], [12.384, 5.715, 9.63], [4.994, 4.622, 5.181], [4.511, 3.485, 0.521], [12.775, 11.313, 7.032], [12.51, 5.264, 6.82], [5.523, 0.118, 1.957], [9.47, 11.73, 0.332], [1.676, 2.449, 5.243], [7.199, 2.836, 7.985], [1.548, 6.1, 14.285], [7.878, 2.02, 3.85], [2.709, 9.03, 1.832], [7.508, 9.359, 2.957], [2.114, 12.963, 7.493], [0.175, 9.163, 2.957], [3.679, 2.366, 8.602], [0.104, 8.99, 12.692], [3.638, 14.037, 12.642], [4.188, 8.984, 12.119], [8.171, 9.317, 11.586], [8.548, 10.842, 7.001], [6.571, 10.871, 0.565], [7.185, 7.628, 9.565], [9.194, 4.318, 10.899], [1.832, 5.967, 7.533], [6.591, 13.982, 9.03], [2.771, 11.822, 14.172], [8.601, 3.523, 0.429], [8.699, 0.118, 10.722], [13.725, 2.621, 9.73], [11.509, 4.134, 3.107], [6.826, 3.682, 12.564], [0.262, 13.186, 11.4], [4.824, 8.677, 6.468], [0.421, 9.371, 6.779], [11.232, 8.245, 9.228], [1.634, 9.241, 9.331], [13.069, 10.826, 11.073], [1.06, 2.35, 11.941], [3.821, 5.085, 11.024], [10.635, 14.086, 6.126], [8.092, 5.986, 3.489], [0.22, 1.592, 1.499], [13.098, 1.304, 6.059], [11.244, 10.546, 4.048], [3.896, 10.833, 3.681], [0.509, 12.736, 3.475], [8.683, 7.487, 5.704], [14.13, 6.306, 3.339], [10.822, 13.366, 9.217], [11.424, 1.189, 13.024]]}}, "run_times": ["a learned potential's quench at 0.5 K/ps in LAMMPS, 4 melts to a run, 4 runs (400 atoms): 4,677 to 5,269 s each on 4 vCPUs (AMD EPYC).", "a learned potential's quench of 6 small cells in LAMMPS (78 atoms): 196 s on 4 vCPUs (AMD EPYC).", "r²SCAN-D3 relaxation, 6 runs (77 to 81 atoms): 184 to 1,385 s each on 16 vCPUs (AMD EPYC, Intel Xeon).", "r²SCAN-D3 single point, 6 runs (77 to 81 atoms): 8 to 18 s each on 16 vCPUs (AMD EPYC, Intel Xeon).", "HSE06 single point, 6 runs (77 to 81 atoms): 42 to 96 s each on 16 vCPUs (AMD EPYC, Intel Xeon)."]}